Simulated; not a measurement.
{"series": "Reactions with CH3 in the gas: abstraction, at a precursor's F", "what_changes": "the precursor, which may be a fragment of one or the product of its earlier exchanges, and may never have been made", "about": "These values are gathered from the members' own records, and the series may have further members that aren't given here. A pair of members is compared in the methods that have both. The methods disagree on it if two put it in opposite orders, each by more than any stated margin, and it's otherwise too close to tell if one is within that margin. Signs are counted likewise. A percentage is null where the mean size is within the margin. Agreement between methods doesn't show that they're right.", "quantities": [{"quantity": "the reaction's enthalpy at 298 K, in kJ/mol", "methods_and_checks": ["Single points in def2-TZVPD in PySCF, on ωB97X-D3(BJ) structures (or in a few cases ωB97X-V's) that the learned potential OrbMol-v2 proposed, with harmonic thermal terms. Each is one reaction of free molecules in the gas, which was listed by rule, and the pair may react faster in another way. Against measurements on small molecules, ωB97M-V missed three of our five marks. Its reaction enthalpies are off by 7 kJ/mol on average (8%) in 27 cases with no transition metal, which passed, and by 20 (24%) in 14 with one, which missed. Its 16 rates of abstraction are off threefold on average, which passed. Its 12 other rates are off twentyfold, and their changes between like cases by 106%, which missed. The worst are its only two of transition metals: Ti(NMe2)4 with NH3 is ten million times too slow, for no known reason, and Fe(CO)4 with H2, which changes spin, 20,000 times too fast. Its 20 activation energies are off by 7 kJ/mol (42%), which missed. In that order CCSD(T), which lacks that Ti case, is off by 6%, 16%, elevenfold, eightfold and 21%. Four more cases have no calculated rate. Nearly all the rates are of silanes and germanes, and none is of Mo, W, Ru, Rh or Ir, nor of an exchange between centres, a silylation, an addition to an oxo or a transfer of O."], "members": [{"member": "AlF3 + CH3 → AlF2 + CH3F", "ωB97M-V": 182.9, "PW6B95-D3(BJ)": 168.3, "PBE0-D3(BJ)": 166.2, "r²SCAN-D4": 187.3}, {"member": "GaF3 + CH3 → GaF2 + CH3F", "note": "Its own record has doubts.", "ωB97M-V": 40.7, "PW6B95-D3(BJ)": 34.9, "PBE0-D3(BJ)": 38.8, "r²SCAN-D4": 56.2}, {"member": "HfF4 + CH3 → HfF3 + CH3F", "note": "Its own record has doubts.", "ωB97M-V": 195.5, "PW6B95-D3(BJ)": 187.9, "PBE0-D3(BJ)": 189.7, "r²SCAN-D4": 211.0}, {"member": "InF3 + CH3 → InF2 + CH3F", "ωB97M-V": -40.4, "PW6B95-D3(BJ)": -52.4, "PBE0-D3(BJ)": -47.5, "r²SCAN-D4": -31.2}, {"member": "IrF6 + CH3 → IrF5 + CH3F (IrF6 as a quartet) (IrF5 as a triplet)", "note": "Its own record has doubts.", "ωB97M-V": -161.7, "PW6B95-D3(BJ)": -147.5, "PBE0-D3(BJ)": -125.6, "r²SCAN-D4": -56.1}, {"member": "MoF5 + CH3 → MoF4 + CH3F (MoF4 as a triplet)", "note": "Its own record has doubts.", "ωB97M-V": -84.2, "PW6B95-D3(BJ)": -82.8, "PBE0-D3(BJ)": -72.3, "r²SCAN-D4": -17.5}, {"member": "MoF6 + CH3 → MoF5 + CH3F", "ωB97M-V": -120.0, "PW6B95-D3(BJ)": -113.7, "PBE0-D3(BJ)": -100.8, "r²SCAN-D4": -31.4}, {"member": "MoO2F2 + CH3 → MoO2F + CH3F", "note": "Its own record has doubts.", "ωB97M-V": 74.6, "PW6B95-D3(BJ)": 76.2, "PBE0-D3(BJ)": 84.6, "r²SCAN-D4": 120.9}, {"member": "MoOF4 + CH3 → MoOF3 + CH3F", "ωB97M-V": -49.3, "PW6B95-D3(BJ)": -45.6, "PBE0-D3(BJ)": -33.3, "r²SCAN-D4": 26.1}, {"member": "NbF5 + CH3 → NbF4 + CH3F", "ωB97M-V": 41.5, "PW6B95-D3(BJ)": 41.1, "PBE0-D3(BJ)": 49.3, "r²SCAN-D4": 95.2}, {"member": "PtF6 + CH3 → PtF5 + CH3F (PtF6 as a triplet)", "note": "Its own record has doubts.", "ωB97M-V": -294.5, "PW6B95-D3(BJ)": -274.5, "PBE0-D3(BJ)": -254.1, "r²SCAN-D4": -182.9}, {"member": "ReF6 + CH3 → ReF5 + CH3F (ReF5 as a triplet)", "note": "Its own record has doubts.", "ωB97M-V": -102.4, "PW6B95-D3(BJ)": -94.5, "PBE0-D3(BJ)": -85.8, "r²SCAN-D4": -27.5}, {"member": "RhF6 + CH3 → RhF5 + CH3F (RhF6 as a quartet) (RhF5 as a triplet)", "ωB97M-V": -316.1, "PW6B95-D3(BJ)": -294.3, "PBE0-D3(BJ)": -271.3, "r²SCAN-D4": -178.2}, {"member": "RuF5 + CH3 → RuF4 + CH3F (RuF5 as a quartet) (RuF4 as a quintet)", "note": "Its own record has doubts.", "ωB97M-V": -229.3, "PW6B95-D3(BJ)": -216.4, "PBE0-D3(BJ)": -208.3, "r²SCAN-D4": -153.6}, {"member": "RuOF4 + CH3 → RuOF3 + CH3F", "ωB97M-V": -195.4, "PW6B95-D3(BJ)": -189.9, "PBE0-D3(BJ)": -177.6, "r²SCAN-D4": -117.5}, {"member": "SiF4 + CH3 → SiF3 + CH3F", "ωB97M-V": 220.1, "PW6B95-D3(BJ)": 206.7, "PBE0-D3(BJ)": 204.2, "r²SCAN-D4": 223.0}, {"member": "TaF5 + CH3 → TaF4 + CH3F", "note": "Its own record has doubts.", "ωB97M-V": 108.8, "PW6B95-D3(BJ)": 105.9, "PBE0-D3(BJ)": 109.5, "r²SCAN-D4": 140.1}, {"member": "TiF4 + CH3 → TiF3 + CH3F", "ωB97M-V": 70.6, "PW6B95-D3(BJ)": 71.4, "PBE0-D3(BJ)": 84.4, "r²SCAN-D4": 135.5}, {"member": "WF6 + CH3 → WF5 + CH3F", "note": "Its own record has doubts.", "ωB97M-V": 24.5, "PW6B95-D3(BJ)": 27.5, "PBE0-D3(BJ)": 36.1, "r²SCAN-D4": 90.6}, {"member": "WOF4 + CH3 → WOF3 + CH3F", "note": "Its own record has doubts.", "ωB97M-V": 65.0, "PW6B95-D3(BJ)": 66.3, "PBE0-D3(BJ)": 72.4, "r²SCAN-D4": 110.8}, {"member": "ZrF4 + CH3 → ZrF3 + CH3F", "ωB97M-V": 183.6, "PW6B95-D3(BJ)": 178.4, "PBE0-D3(BJ)": 181.8, "r²SCAN-D4": 206.3}], "agreement": {"margin": 4.0, "all methods": {"on_each_member's_sign": {"agree": 20, "disagree": 1}, "on_each_pair's_order": {"agree": 200, "disagree": 5, "too_close_to_tell": 5}}, "PW6B95-D3(BJ) against ωB97M-V": {"on_each_member's_sign": {"agree": 21, "disagree": 0}, "on_each_pair's_order": {"agree": 206, "disagree": 1, "too_close_to_tell": 3}, "mean_difference": 1.83, "mean_absolute_difference_as_percent_of_the_mean_size": 5.8, "mean_absolute_difference_in_changes_between_members_as_percent_of_their_mean_size": 6.1}, "PBE0-D3(BJ) against ωB97M-V": {"on_each_member's_sign": {"agree": 21, "disagree": 0}, "on_each_pair's_order": {"agree": 205, "disagree": 1, "too_close_to_tell": 4}, "mean_difference": 10.8, "mean_absolute_difference_as_percent_of_the_mean_size": 11.6, "mean_absolute_difference_in_changes_between_members_as_percent_of_their_mean_size": 10.1}, "r²SCAN-D4 against ωB97M-V": {"on_each_member's_sign": {"agree": 20, "disagree": 1}, "on_each_pair's_order": {"agree": 200, "disagree": 4, "too_close_to_tell": 6}, "mean_difference": 56.8, "mean_absolute_difference_as_percent_of_the_mean_size": 42.6, "mean_absolute_difference_in_changes_between_members_as_percent_of_their_mean_size": 23.1}}}, {"quantity": "the enthalpy of the fastest path's highest saddle over the free reactants at 298 K, in kJ/mol", "methods_and_checks": ["Single points in def2-TZVPD in PySCF, on ωB97X-D3(BJ) structures (or in a few cases ωB97X-V's) that the learned potential OrbMol-v2 proposed, with harmonic thermal terms. Each is one reaction of free molecules in the gas, which was listed by rule, and the pair may react faster in another way. Against measurements on small molecules, ωB97M-V missed three of our five marks. Its reaction enthalpies are off by 7 kJ/mol on average (8%) in 27 cases with no transition metal, which passed, and by 20 (24%) in 14 with one, which missed. Its 16 rates of abstraction are off threefold on average, which passed. Its 12 other rates are off twentyfold, and their changes between like cases by 106%, which missed. The worst are its only two of transition metals: Ti(NMe2)4 with NH3 is ten million times too slow, for no known reason, and Fe(CO)4 with H2, which changes spin, 20,000 times too fast. Its 20 activation energies are off by 7 kJ/mol (42%), which missed. In that order CCSD(T), which lacks that Ti case, is off by 6%, 16%, elevenfold, eightfold and 21%. Four more cases have no calculated rate. Nearly all the rates are of silanes and germanes, and none is of Mo, W, Ru, Rh or Ir, nor of an exchange between centres, a silylation, an addition to an oxo or a transfer of O."], "members": [{"member": "AlF3 + CH3 → AlF2 + CH3F", "ωB97M-V": 191.6, "PW6B95-D3(BJ)": 176.9, "PBE0-D3(BJ)": 176.4, "r²SCAN-D4": 176.8}, {"member": "GaF3 + CH3 → GaF2 + CH3F", "note": "Its own record has doubts.", "ωB97M-V": 114.3, "PW6B95-D3(BJ)": 89.4, "PBE0-D3(BJ)": 93.4, "r²SCAN-D4": 81.6}, {"member": "HfF4 + CH3 → HfF3 + CH3F", "note": "Its own record has doubts.", "ωB97M-V": 212.6, "PW6B95-D3(BJ)": 191.5, "PBE0-D3(BJ)": 195.9, "r²SCAN-D4": 190.5}, {"member": "InF3 + CH3 → InF2 + CH3F", "ωB97M-V": 67.0, "PW6B95-D3(BJ)": 39.5, "PBE0-D3(BJ)": 45.1, "r²SCAN-D4": 36.6}, {"member": "MoF5 + CH3 → MoF4 + CH3F (MoF4 as a triplet)", "note": "Its own record has doubts.", "ωB97M-V": 36.2, "PW6B95-D3(BJ)": 12.7, "PBE0-D3(BJ)": 18.3, "r²SCAN-D4": 10.1}, {"member": "MoF6 + CH3 → MoF5 + CH3F", "ωB97M-V": 18.5, "PW6B95-D3(BJ)": -4.7, "PBE0-D3(BJ)": 3.6, "r²SCAN-D4": -2.3}, {"member": "MoO2F2 + CH3 → MoO2F + CH3F", "note": "Its own record has doubts.", "ωB97M-V": 105.7, "PW6B95-D3(BJ)": 84.4, "PBE0-D3(BJ)": 91.2, "r²SCAN-D4": 85.6}, {"member": "MoOF4 + CH3 → MoOF3 + CH3F", "ωB97M-V": 41.3, "PW6B95-D3(BJ)": 17.1, "PBE0-D3(BJ)": 25.1, "r²SCAN-D4": 17.7}, {"member": "NbF5 + CH3 → NbF4 + CH3F", "ωB97M-V": 103.5, "PW6B95-D3(BJ)": 80.2, "PBE0-D3(BJ)": 87.1, "r²SCAN-D4": 81.4}, {"member": "ReF6 + CH3 → ReF5 + CH3F (ReF5 as a triplet)", "note": "Its own record has doubts.", "ωB97M-V": 6.2, "PW6B95-D3(BJ)": -16.0, "PBE0-D3(BJ)": -8.8, "r²SCAN-D4": -16.0}, {"member": "RuF5 + CH3 → RuF4 + CH3F (RuF5 as a quartet) (RuF4 as a quintet)", "note": "Its own record has doubts.", "ωB97M-V": -36.2, "PW6B95-D3(BJ)": -31.3, "PBE0-D3(BJ)": -21.0, "r²SCAN-D4": -20.5}, {"member": "SiF4 + CH3 → SiF3 + CH3F", "ωB97M-V": 272.6, "PW6B95-D3(BJ)": 254.9, "PBE0-D3(BJ)": 254.8, "r²SCAN-D4": 248.7}, {"member": "TaF5 + CH3 → TaF4 + CH3F", "note": "Its own record has doubts.", "ωB97M-V": 149.4, "PW6B95-D3(BJ)": 127.7, "PBE0-D3(BJ)": 133.5, "r²SCAN-D4": 127.8}, {"member": "TiF4 + CH3 → TiF3 + CH3F", "ωB97M-V": 116.3, "PW6B95-D3(BJ)": 94.7, "PBE0-D3(BJ)": 103.1, "r²SCAN-D4": 96.8}, {"member": "WF6 + CH3 → WF5 + CH3F", "note": "Its own record has doubts.", "ωB97M-V": 69.5, "PW6B95-D3(BJ)": 47.6, "PBE0-D3(BJ)": 55.4, "r²SCAN-D4": 48.7}, {"member": "WOF4 + CH3 → WOF3 + CH3F", "note": "Its own record has doubts.", "ωB97M-V": 94.2, "PW6B95-D3(BJ)": 71.7, "PBE0-D3(BJ)": 78.9, "r²SCAN-D4": 72.0}, {"member": "ZrF4 + CH3 → ZrF3 + CH3F", "ωB97M-V": 201.2, "PW6B95-D3(BJ)": 179.2, "PBE0-D3(BJ)": 184.6, "r²SCAN-D4": 180.1}], "agreement": {"margin": 4.0, "all methods": {"on_each_member's_sign": {"agree": 15, "disagree": 2}, "on_each_pair's_order": {"agree": 130, "disagree": 0, "too_close_to_tell": 6}}, "PW6B95-D3(BJ) against ωB97M-V": {"on_each_member's_sign": {"agree": 15, "disagree": 2}, "on_each_pair's_order": {"agree": 132, "disagree": 0, "too_close_to_tell": 4}, "mean_difference": -20.5, "mean_absolute_difference_as_percent_of_the_mean_size": 19.5, "mean_absolute_difference_in_changes_between_members_as_percent_of_their_mean_size": 6.1}, "PBE0-D3(BJ) against ωB97M-V": {"on_each_member's_sign": {"agree": 15, "disagree": 1, "too_close_to_tell": 1}, "on_each_pair's_order": {"agree": 132, "disagree": 0, "too_close_to_tell": 4}, "mean_difference": -14.5, "mean_absolute_difference_as_percent_of_the_mean_size": 15.1, "mean_absolute_difference_in_changes_between_members_as_percent_of_their_mean_size": 6.3}, "r²SCAN-D4 against ωB97M-V": {"on_each_member's_sign": {"agree": 15, "disagree": 1, "too_close_to_tell": 1}, "on_each_pair's_order": {"agree": 130, "disagree": 0, "too_close_to_tell": 6}, "mean_difference": -20.5, "mean_absolute_difference_as_percent_of_the_mean_size": 20.7, "mean_absolute_difference_in_changes_between_members_as_percent_of_their_mean_size": 8.9}}}]}